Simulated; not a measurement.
{"formula": "Ag3InGa8Se14", "space_group": "Cm", "property": "orbital make-up of the electronic states", "method": {"name": "r²SCAN+rVV10, with Löwdin's projections of the states", "program": "our DFT code", "known_error": "In our tests on 61 crystals, our DFT code and VASP agreed within 0.05 eV on a centre and 1 point on a share nine times in ten, but another choice of orbitals often changes a share by 10 to 60% of itself, and typically moves a centre by 0.1 eV, or by 0.3 for an early metal's d and 0.7 for a metal's p."}, "notes": ["Our DFT code projects the states on free atoms' orbitals, made orthogonal by Löwdin's method, and our own script averages over energy, so counts and shares are approximate.", "A shell's centre is the mean energy of the middle 80% of its filled states, over all its element's atoms, and its marks are the means around their 10% and 90% points. Its count includes its share of the bonds, so a formally empty shell has one too.", "Energies are from the valence-band top, and states are counted down to −12 eV, or −17 for In 5s, In 5p, Ga 4s, Ga 4p and Se 4p. A shell may have gaps between its marks, so its centre is a mean and needn't be a level. Weight in a distant band can pull a mark far out, and the centre too.", "The shares of the highest filled and the lowest empty state are means over any states that are degenerate with them. Those within 0.3 eV can differ, since a flatter band nearby can outweigh that state.", "The rest of the states lies in shells that aren't named, such as most elements' outer s, or in no orbital, as between the atoms. Most metals' empty p shells aren't projected on, so their neighbours' counts and shares take in part of that weight.", "These states are calculated without spin–orbit coupling, which would split In 5p and Se 4p.", "The remaining notes are on the crystal's structure and ground state.", "r²SCAN+rVV10 puts Cu's and Ag's filled d levels too high, so such a compound's gap is typically 0.6 to 1.1 eV too narrow, and can close."], "values": {"filled_shells": {"Ag 4d": {"electrons_per_atom": 9.8, "centre_eV": -3.05, "lower_mark_eV": -4.0, "upper_mark_eV": -1.1}, "In 5s": {"electrons_per_atom": 1.9, "centre_eV": -2.87, "lower_mark_eV": -4.9, "upper_mark_eV": -0.4}, "In 5p": {"electrons_per_atom": 0.8, "centre_eV": null, "lower_mark_eV": null, "upper_mark_eV": -0.9}, "Ga 4s": {"electrons_per_atom": 1.0, "centre_eV": -7.31, "lower_mark_eV": -13.6, "upper_mark_eV": -4.2}, "Ga 4p": {"electrons_per_atom": 1.7, "centre_eV": null, "lower_mark_eV": null, "upper_mark_eV": -1.7}, "Se 4p": {"electrons_per_atom": 4.5, "centre_eV": -2.71, "lower_mark_eV": -5.7, "upper_mark_eV": -0.6}}, "shares_within_0.3_eV_of_the_valence_band_top_percent": {"Se 4p": 72, "Ag 4d": 17, "In 5s": 5, "Ga 4p": 2, "In 5p": 1, "the rest": 3}, "shares_within_0.3_eV_of_the_conduction_band_bottom_percent": {"Ga 4s": 31, "Se 4p": 29, "In 5p": 11, "Ga 4p": 5, "In 5s": 1, "Ag 4d": 1, "the rest": 23}, "shares_of_the_highest_filled_state_percent": {"Se 4p": 72, "Ag 4d": 16, "In 5s": 8, "Ga 4p": 1, "the rest": 2}, "shares_of_the_lowest_empty_state_percent": {"Ga 4s": 34, "Se 4p": 31, "In 5s": 3, "Ga 4p": 2, "Ag 4d": 1, "In 5p": 1, "the rest": 28}}, "structure": {"cell": {"a": 12.87, "b": 11.66, "c": 9.647, "beta": 115.99}, "sites": [["Ag", "2a", 0, 0, 0], ["Ag", "2a", 0.2051, 0, 0.7884], ["Ag", "2a", 0.4215, 0, 0.5436], ["In", "2a", 0.5525, 0, 0.0316], ["Ga", "4b", 0.109, 0.1666, 0.3664], ["Ga", "4b", 0.2011, 0.3305, 0.7697], ["Ga", "4b", 0.3039, 0.1651, 0.1619], ["Ga", "4b", 0.4055, 0.3293, 0.5651], ["Se", "2a", 0.2037, 0, 0.5094], ["Se", "2a", 0.4219, 0, 0.2768], ["Se", "2a", 0.7744, 0, 0.9237], ["Se", "2a", 0.9845, 0, 0.7104], ["Se", "4b", 0.0044, 0.325, 0.7312], ["Se", "4b", 0.1084, 0.1941, 0.1208], ["Se", "4b", 0.2017, 0.3383, 0.5147], ["Se", "4b", 0.3235, 0.1805, 0.926], ["Se", "4b", 0.404, 0.3386, 0.3123]], "relaxed_in": "r²SCAN+rVV10", "starting_structure": "a guess, made by putting other elements into another crystal's structure, and relaxing or resizing it with learned potentials"}, "ground_state": {"method": "r²SCAN+rVV10", "program": "our DFT code", "energy_above_hull_meV_per_atom": 5, "magnetic_order": "none"}, "notes_on_the_results": {"notes": ["Part of In 5p lies far down, among the s bands, which pull its lower mark down to −13.0 eV, and can pull its centre too, which comes out at −3.66 eV, so neither is given as a value.", "Part of Ga 4p lies far down, among the s bands, which pull its lower mark down to −13.1 eV, and can pull its centre too, which comes out at −5.67 eV, so neither is given as a value."]}, "run_times": {"this_property": ["Our DFT code, r²SCAN+rVV10 single point with density of states (26 atoms, 3×3×3 k-mesh, 7×7×7 k-mesh for the density of states): 3.7 min on 16 vCPUs (AMD EPYC)."]}}